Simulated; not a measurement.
{"series": "The slip by 1/2[1 -1 0] on (1 1 1), in the shuffle set in zinc-blende InP, by biaxial strain", "what_changes": "the biaxial strain", "about": "These values are gathered from the members' own records, and the series may have further members that aren't given here. A pair of members is compared in the methods that have both. The methods disagree on it if two put it in opposite orders, each by more than any stated margin, and it's otherwise too close to tell if one is within that margin. Signs are counted likewise. A percentage is null where the mean size is within the margin. Agreement between methods doesn't show that they're right.", "quantities": [{"quantity": "the highest energy on the straight path, in mJ/m²", "methods_and_checks": [{"for": ["−2% of biaxial strain", "+2% of biaxial strain"], "about": "r²SCAN relaxed a member in the DFT code, with plane waves and PAW, and any other functional is a single point on that structure, scaled to its own volume but for HSE06 and TASK. The strain lies in the fault's plane, and the crystal is free along the normal. The energy of slip hasn't been checked against measurements. The effect of strain or of carriers hasn't been checked against measurements."}, {"for": ["none"], "about": "r²SCAN relaxed a member in the DFT code, with plane waves and PAW, and any other functional is a single point on that structure, scaled to its own volume but for HSE06 and TASK. The energy of slip hasn't been checked against measurements."}], "members": [{"member": "−2% of biaxial strain", "r2SCAN": 954.0, "HSE06": 1004.0, "PBEsol": 834.0, "LDA": 866.0}, {"member": "none", "r2SCAN": 1016.0, "HSE06": 1064.0, "PBEsol": 899.0, "LDA": 932.0}, {"member": "+2% of biaxial strain", "note": "In HSE06 the DFT code warned of gap_may_close. That is a numerical caution on a cell with little or no gap, and not a finding.", "r2SCAN": 1065.0, "HSE06": 1113.0, "PBEsol": 948.0, "LDA": 984.0}], "agreement": {"margin": 5.0, "all methods": {"on_each_member's_sign": {"agree": 3, "disagree": 0}, "on_each_pair's_order": {"agree": 3, "disagree": 0}}, "HSE06 against r2SCAN": {"on_each_member's_sign": {"agree": 3, "disagree": 0}, "on_each_pair's_order": {"agree": 3, "disagree": 0}, "mean_difference": 48.7, "mean_absolute_difference_as_percent_of_the_mean_size": 4.8, "mean_absolute_difference_in_changes_between_members_as_percent_of_their_mean_size": 1.8}, "PBEsol against r2SCAN": {"on_each_member's_sign": {"agree": 3, "disagree": 0}, "on_each_pair's_order": {"agree": 3, "disagree": 0}, "mean_difference": -118.0, "mean_absolute_difference_as_percent_of_the_mean_size": 11.7, "mean_absolute_difference_in_changes_between_members_as_percent_of_their_mean_size": 2.7}, "LDA against r2SCAN": {"on_each_member's_sign": {"agree": 3, "disagree": 0}, "on_each_pair's_order": {"agree": 3, "disagree": 0}, "mean_difference": -84.3, "mean_absolute_difference_as_percent_of_the_mean_size": 8.3, "mean_absolute_difference_in_changes_between_members_as_percent_of_their_mean_size": 6.3}}}, {"quantity": "the highest energy on the path that relaxes sideways, in mJ/m²", "methods_and_checks": [{"for": ["−2% of biaxial strain", "+2% of biaxial strain"], "about": "r²SCAN relaxed a member in the DFT code, with plane waves and PAW, and any other functional is a single point on that structure, scaled to its own volume but for HSE06 and TASK. The strain lies in the fault's plane, and the crystal is free along the normal. The energy of slip hasn't been checked against measurements. The effect of strain or of carriers hasn't been checked against measurements."}, {"for": ["none"], "about": "r²SCAN relaxed a member in the DFT code, with plane waves and PAW, and any other functional is a single point on that structure, scaled to its own volume but for HSE06 and TASK. The energy of slip hasn't been checked against measurements."}], "members": [{"member": "−2% of biaxial strain", "r2SCAN": 843.0, "HSE06": 899.0, "PBEsol": 727.0, "LDA": 754.0}, {"member": "none", "r2SCAN": 904.0, "HSE06": 958.0, "PBEsol": 792.0, "LDA": 822.0}, {"member": "+2% of biaxial strain", "note": "In HSE06 the DFT code warned of gap_may_close. That is a numerical caution on a cell with little or no gap, and not a finding.", "r2SCAN": 950.0, "HSE06": 1004.0, "PBEsol": 840.0, "LDA": 872.0}], "agreement": {"margin": 5.0, "all methods": {"on_each_member's_sign": {"agree": 3, "disagree": 0}, "on_each_pair's_order": {"agree": 3, "disagree": 0}}, "HSE06 against r2SCAN": {"on_each_member's_sign": {"agree": 3, "disagree": 0}, "on_each_pair's_order": {"agree": 3, "disagree": 0}, "mean_difference": 54.7, "mean_absolute_difference_as_percent_of_the_mean_size": 6.1, "mean_absolute_difference_in_changes_between_members_as_percent_of_their_mean_size": 1.9}, "PBEsol against r2SCAN": {"on_each_member's_sign": {"agree": 3, "disagree": 0}, "on_each_pair's_order": {"agree": 3, "disagree": 0}, "mean_difference": -113.0, "mean_absolute_difference_as_percent_of_the_mean_size": 12.5, "mean_absolute_difference_in_changes_between_members_as_percent_of_their_mean_size": 5.6}, "LDA against r2SCAN": {"on_each_member's_sign": {"agree": 3, "disagree": 0}, "on_each_pair's_order": {"agree": 3, "disagree": 0}, "mean_difference": -83.0, "mean_absolute_difference_as_percent_of_the_mean_size": 9.2, "mean_absolute_difference_in_changes_between_members_as_percent_of_their_mean_size": 10.3}}}]}